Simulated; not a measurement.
{"formula": "Sr3In2(SeO3)6", "space_group": "R-3c", "property": "orbital make-up of the electronic states", "method": {"name": "r²SCAN, with Löwdin's projections of the states", "program": "our DFT code", "known_error": "In our tests on 61 crystals, our DFT code and VASP agreed within 0.05 eV on a centre and 1 point on a share nine times in ten, but another choice of orbitals often changes a share by 10 to 60% of itself, and typically moves a centre by 0.1 eV, or by 0.3 for an early metal's d and 0.7 for a metal's p."}, "notes": ["Our DFT code projects the states on free atoms' orbitals, made orthogonal by Löwdin's method, and our own script averages over energy, so counts and shares are approximate.", "A shell's centre is the mean energy of the middle 80% of its filled states, over all its element's atoms, and its marks are the means around their 10% and 90% points. Its count includes its share of the bonds, so a formally empty shell has one too.", "What a shell has below the lowest energy that is counted, as in the 2s bands of N, O and F, is left out, so its count can be short.", "Energies are from the valence-band top, and states are counted down to −12 eV, or −17 for In 5s. A shell may have gaps between its marks, so its centre is a mean and needn't be a level. Weight in a distant band can pull a mark far out, and the centre too.", "The shares of the highest filled and the lowest empty state are means over any states that are degenerate with them. Those within 0.3 eV can differ, since a flatter band nearby can outweigh that state.", "The rest of the states lies in shells that aren't named, such as most elements' outer s, or in no orbital, as between the atoms. Most metals' empty p shells aren't projected on, so their neighbours' counts and shares take in part of that weight.", "The empty d shell of Sr is projected on for the shares, and not for the counts.", "The d shell of Sr is wide enough to take in part of the neighbours' states, so its weight in the filled states can be too high.", "These states are calculated without spin–orbit coupling, which would split In 5p and Se 4p.", "The remaining notes are on the crystal's structure and ground state.", "The gap in r²SCAN is typically 20 to 30% too narrow, by our tests."], "structure": {"cell": {"a": 8.906, "c": 41.108}, "sites": [["Sr", "18e", 0.4134, 0, 0.25], ["In", "6a", 0, 0, 0.25], ["In", "6b", 0, 0, 0], ["Se", "36f", 0.0075, 0.2927, 0.803], ["O", "36f", 0.0526, 0.2112, 0.0321], ["O", "36f", 0.0669, 0.2429, 0.3903], ["O", "36f", 0.1013, 0.2236, 0.2179]], "relaxed_in": "r²SCAN", "starting_structure": "a guess, made by putting other elements into another crystal's structure, and relaxing or resizing it with learned potentials"}, "values": {"filled_shells": {"In 5s": {"electrons_per_atom": 0.5, "centre_eV": -5.6, "lower_mark_eV": -8.7, "upper_mark_eV": -3.0}, "In 5p": {"electrons_per_atom": 0.8, "centre_eV": -4.06, "lower_mark_eV": -7.3, "upper_mark_eV": -1.5}, "Se 4p": {"electrons_per_atom": 2.1, "centre_eV": -4.61, "lower_mark_eV": -6.3, "upper_mark_eV": -1.2}, "O 2p": {"electrons_per_atom": 4.9, "centre_eV": -2.42, "lower_mark_eV": -5.7, "upper_mark_eV": -0.6}}, "shares_within_0.3_eV_of_the_valence_band_top_percent": {"O 2p": 78, "Se 4p": 10, "Sr 4d": 1, "the rest": 11}, "shares_within_0.3_eV_of_the_conduction_band_bottom_percent": {"Se 4p": 36, "O 2p": 21, "In 5s": 18, "Sr 4d": 6, "the rest": 19}, "shares_of_the_highest_filled_state_percent": {"O 2p": 77, "Se 4p": 11, "Sr 4d": 2, "the rest": 11}, "shares_of_the_lowest_empty_state_percent": {"Se 4p": 37, "O 2p": 18, "In 5s": 17, "Sr 4d": 7, "the rest": 21}}, "ground_state": {"method": "r²SCAN", "program": "our DFT code", "energy_above_hull_meV_per_atom": 0, "magnetic_order": "none"}, "run_times": {"this_property": ["Our DFT code, r²SCAN single point with density of states, 2 runs (58 atoms, 4×4×4 k-mesh, 8×8×8 k-mesh for the density of states): 4.7 to 4.8 min each on 16 vCPUs.", "Of these, the runs added for the analysis of the shells (methods run: r²SCAN) used 75 vCPU-minutes.", "Of these, the runs added for the analysis of the band edges (methods run: r²SCAN) used 76 vCPU-minutes.", "A calculation may also rest on runs that weren't added for it."]}}